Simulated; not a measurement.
{"film": "amorphous Ga–Sn oxide (Ga:Sn = 1:1)", "defect": "one H in an oxygen vacancy", "series": "Single H atoms in oxygen vacancies in amorphous Ga–Sn oxide (Ga:Sn = 1:1), from site to site", "method": "Plane-wave PAW DFT in our DFT code, at the one k-point (¼, ¼, ¼) and at the film's own fixed lattice. r²SCAN found the structures, with the middle of a smooth cutoff at 330 eV in the searches and then at 540 eV. HSE06, DD-PBE0 and HISS are single points at those structures, at 510 eV. DD-PBE0 has 1/ε∞ = 0.279 of exact exchange, by the film's calculated ε∞, and HISS is a double range-separated hybrid. An even number of electrons was relaxed without spin, and then tested for a lower magnetic state in r²SCAN, but in the hybrids only at saddles with a narrow gap. \"HSE06, relaxed\" is no single point, but has each structure converged again in HSE06. At each charge DFT relaxed starting structures about the site, and for a full shell that stayed there a learned potential proposed more. The lowest form at the site was taken, which needn't be the lowest in the cell. Where hops were searched, it then settled, step by step, into any lower minimum that it reaches with its electrons kept, either over less than 0.2 eV or, if that minimum is no hop away, by a way no higher than its lowest hop. Values are for the settled form unless they say otherwise. Only forms with the H on metal were searched, and a hydroxyl beside trapped electrons may lie lower, as one did by 1.1 eV in r²SCAN in a cell of amorphous SnO₂. Further electrons count as the defect's if a metal within 4.2 Å of the H has a good share of them, so their trap may be a new bond beside it. Some starts at −1 moved metals, an O or the H by 1 to 3 Å to make room for one, and how fast such a form arises is unknown. The learned potential followed up only the first round of those starts, and only where that gave a new or lower form. A hop moves an O or H by over 1.5 Å to another site, or changes what an H is bonded to. It keeps any trapped electrons at every minimum and saddle on its way, and in r²SCAN has a barrier back of at least 0.15 eV. Its barrier is r²SCAN's highest saddle over the start, with no zero-point energy or correction for images. Where it has several, those within 0.1 eV of that one were tested too, and some lower ones, as where its prefactor is large. Its rate adds the waiting time over any of them that lengthens the wait by a quarter or more in some method. An untested one may still be the slowest. A rate is along that one way, and counts no time in any minimum but the start. A hop's end may fall further. A single hop may be undone, so these aren't the activation energies of diffusion. Climbing-image nudged elastic bands (NEBs) ran towards the likeliest neighbouring minima. A saddle was sought at each hump, and any that converged was relaxed down both sides, until saddles, or NEBs with no hump, joined the two ends, or a few rounds had run. The lowest hops found are given, with each sort of end in turn. Rates are from harmonic transition-state theory with quantum modes and no thermal expansion, times Skodje and Truhlar's tunnelling factor for a parabolic barrier. A prefactor is one saddle's rate divided by exp(−barrier/kT), so it includes the zero-point energy, which the barrier leaves out. Every method's rate has r²SCAN's prefactor, in which any other mode within 15 cm⁻¹ of zero counts as 15. The modes are the whole cell's, at the lower cutoff. Structures and charges are r²SCAN's. A metal counts as bonded to O and to H within 2.35 and 2.2 Å for Ga and 2.6 and 2.35 Å for Sn. A bond to O is broken or made if it passes that by 0.15 Å on both sides. Coordinates are in Å from the O, the vacant site, the H or the middle of two H.", "film's_making": "The film is modelled by 6 cubic and periodic cells of 154 atoms, with no surface and no hydrogen of their own. They're fully oxidised (Ga at +3, Sn at +4), so no cation dopes them, and they have no carriers. A learned potential cooled each from a melt, at 30 K/ps from 1,900 to 700 K, at no pressure. Its cations began mixed at random, and cells so small can't show whether they would separate. r²SCAN relaxed the cells to zero pressure, though a cube keeps a shear stress, mostly of 1 to 2 GPa, and aged them: it put a vacancy (neutral, and +2) or a proton at each O, or a hydride beside each metal atom, relaxed, undid that and relaxed again, and kept forms that were over 0.04 eV lower with no O–O or metal–metal bond. A wider search can still find lower ones. A sputtered or ALD film isn't made so, and its structure may differ.", "known_errors": "A random sample of defects was repeated, across some tens of amorphous oxides of In or Sn with various other cations. At the same structures, 55 r²SCAN barriers differed in VASP by 0.04 eV (root mean square; 5% of their mean). Against the RPA at the same structures, 227 barriers differed by 14% of their mean in r²SCAN, 8% in HSE06, 7% in DD-PBE0 and 18% in HISS (root mean squares). On average r²SCAN's were 7% lower, and HISS's 7% higher. The following tests are of the same methods in amorphous In–Ga–Zn oxides, and not in this film. At 34 sites r²SCAN's search was repeated with twice the effort and another seed. Of their 50 lowest barriers, 37 stayed within 0.05 eV. The rest moved by a median of 24%, and three several-fold, mostly as the defect began in another form. At the full cutoff and with opposite finite differences, 12 hops' r²SCAN prefactors moved by 0.08 of a decade (root mean square; 20%), but the harmonic approximation itself wasn't tested. Converged again in cells eight times as large, in r²SCAN at the lower cutoff, 61 barriers moved by 0.10 eV (root mean square; 12% of their mean), and most where the defect rearranges the film widely. Nine more had saddles whose filled level lay over r²SCAN's conduction edge or within 0.3 eV of it, and at least four of those ionised. Even with their electrons kept at the defect, the nine fell by 25% on average (17% in HSE06 at those structures), and two by over 75%.", "lab_check": "Nothing that this method gives for defects in this film has been checked against measurements. Against six measured amorphous oxides with Sn or Mg, HSE06's gaps were on average 31% too narrow, and HISS's and DD-PBE0's 12 and 15% off (root mean squares). What follows is of the same method in oxides of In, Ga and Zn alone. We found no measured barrier or rate that is known to be this defect's, so these values are unchecked. Models of films' anneals and transistors' drift that were built on like calculations have missed their tests against measurements.", "cell": {"atoms": "Ga28 Sn28 O98", "side_Å": 12.33, "film's_density_g/cm³": 5.95}, "site": "cell 4, site 135 (Ga3), an O that was chosen at random, apart from its cell's others", "charges": [{"charge": "+1", "start": {"vacant_O_site_in_the_perfect_film": {"its_metals_(and_how_many_O_each_has)": "Ga at 1.77 Å (4 O), Ga at 1.90 Å (5 O), Ga at 1.96 Å (6 O)", "Bader_charge_e": -1.32, "electron's_potential_energy_over_the_mean_at_O_eV": 0.16}, "hydrogen_is": "H on metal", "hydrogen": [{"nearest_O_Å": 2.352, "its_metals": "Ga at 1.54 Å (3 O), Ga at 2.11 Å (5 O)", "Bader_charge_e": -0.43}]}, "search": "36 relaxations at neighbouring places, 19 NEBs and 27 saddles", "hops": [{"hop": "from H on metal to a hydroxyl", "saddles_on_the_way": 1, "H_moves_Å": [2.92], "film's_change": {"furthest_move": "Ga by 0.39 Å", "bonds_made": "1 Ga–O"}, "saddle": {"its_unstable_mode_moves_most": "H", "hydrogen": [{"nearest_O_Å": 1.335, "next_O_Å": 2.72, "between_those_O_Å": 2.83, "nearest_O's_metals": "Ga at 1.93 Å (5 O), Ga at 1.98 Å (4 O), Ga at 2.10 Å (5 O)", "its_metals": "Ga at 1.90 Å (3 O), Ga at 2.00 Å (5 O)", "Bader_charge_e": 0.11}], "atoms_within_3.5_Å_of_the_moving_H_xyz": "H 0.00 0.00 0.00; O 1.17 -0.57 -0.29; Ga -1.62 0.94 0.29; Ga -0.29 -0.93 -1.74; Ga 2.21 1.01 0.15; O -0.87 -2.45 -0.81; O 0.39 0.64 -2.65; O 1.70 0.95 2.02; O -2.64 -0.53 0.99; O -1.07 2.06 1.72; O 1.40 2.55 -0.60; Ga 2.06 -2.32 -0.04; Ga 0.23 2.40 -2.00; O -0.63 -2.25 2.11; Sn -2.12 -2.49 0.69; Ga 0.28 1.66 2.95; O -1.75 -0.79 -2.92", "imaginary_wavenumber_cm⁻¹": 1331}, "end": {"hydrogen_is": "a hydroxyl", "hydrogen": [{"nearest_O_Å": 0.979, "next_O_Å": 2.29, "between_those_O_Å": 2.73, "nearest_O's_metals": "Ga at 2.00 Å (5 O), Ga at 2.01 Å (4 O), Ga at 2.25 Å (5 O)", "Bader_charge_e": 0.61}], "trapped_electrons": {"of_the_highest_filled_level": "Ga with 3 O has 30% (and gains 0.91 e), Ga with 4 O has 10% (and gains 0.25 e)", "closest_of_those_metals": "Ga–Ga at 2.72 Å, against 3.25 in the perfect film"}}, "end_over_the_start_eV": {"r²SCAN": 0.07, "HSE06": 0.09, "DD-PBE0": 0.14, "HISS": 0.38, "HSE06, relaxed": 0.05}, "barrier_eV": {"r²SCAN": 1.36, "HSE06": 1.41, "DD-PBE0": 1.45, "HISS": 1.66, "HSE06, relaxed": 1.4}, "barrier's_range_across_methods": {"eV": 0.31, "percent_of_their_mean": 21}, "repeats": [{"method": "Exact exchange with RPA correlation in our DFT code, on r²SCAN's orbitals, with a screening cutoff of 200 eV and at the same k-point and structures. The program warns of so coarse a mesh, but in one InGaZnO₄ cell a 2×2×2 one moved a level and two barriers by under 0.01 eV (about 1% of a barrier).", "barrier_eV": 1.56}], "zero-point_change_eV": -0.08, "rates": {"100 °C": {"prefactor_THz": 360.0, "log10_of_the_rate_per_second": {"r²SCAN": -3.8, "HSE06": -4.4, "DD-PBE0": -5.1, "HISS": -7.9, "HSE06, relaxed": -4.4}, "range_in_decades": 4.1, "H's_rate_over_D's": 4.9}, "250 °C": {"prefactor_THz": 90.0, "log10_of_the_rate_per_second": {"r²SCAN": 0.9, "HSE06": 0.4, "DD-PBE0": 0.0, "HISS": -2.1, "HSE06, relaxed": 0.4}, "range_in_decades": 3.0, "H's_rate_over_D's": 2.5}, "400 °C": {"prefactor_THz": 54.0, "log10_of_the_rate_per_second": {"r²SCAN": 3.6, "HSE06": 3.2, "DD-PBE0": 2.9, "HISS": 1.3, "HSE06, relaxed": 3.2}, "range_in_decades": 2.3, "H's_rate_over_D's": 2.0}}}, {"hop": "from H on metal to a hydroxyl", "saddles_on_the_way": 1, "H_moves_Å": [2.87], "film's_change": {"furthest_move": "Ga by 0.45 Å", "bonds_made": "1 Ga–O"}, "saddle": {"its_unstable_mode_moves_most": "H", "hydrogen": [{"nearest_O_Å": 1.31, "next_O_Å": 2.42, "between_those_O_Å": 2.78, "nearest_O's_metals": "Ga at 2.03 Å (5 O), Ga at 2.03 Å (6 O), Sn at 2.17 Å (6 O)", "its_metals": "Ga at 1.89 Å (3 O), Ga at 1.97 Å (5 O)", "Bader_charge_e": 0.14}], "atoms_within_3.5_Å_of_the_moving_H_xyz": "H 0.00 0.00 0.00; O -0.02 -0.74 -1.08; Ga -0.08 0.91 1.66; Ga 1.69 -1.02 -0.02; Ga -1.45 0.48 -1.86; O -2.38 0.40 -0.15; O 2.21 0.53 -1.11; O -0.16 1.89 -1.70; O -0.88 -0.59 2.57; O 0.92 -2.54 0.78; Ga 1.94 2.30 -0.43; O -1.40 2.28 1.68; O -1.79 -2.76 0.59; O -2.27 -1.29 -2.15; O 3.07 -0.74 1.26; Sn -0.34 -2.53 2.27; Sn -0.29 -2.04 -2.80", "imaginary_wavenumber_cm⁻¹": 1358}, "end": {"hydrogen_is": "a hydroxyl", "hydrogen": [{"nearest_O_Å": 0.982, "next_O_Å": 1.84, "between_those_O_Å": 2.82, "nearest_O's_metals": "Ga at 2.07 Å (5 O), Ga at 2.16 Å (6 O), Sn at 2.16 Å (6 O)", "Bader_charge_e": 0.61}], "trapped_electrons": {"of_the_highest_filled_level": "Ga with 3 O has 29% (and gains 0.86 e), Ga with 5 O has 12% (and gains 0.33 e)", "closest_of_those_metals": "Ga–Ga at 2.64 Å, against 3.25 in the perfect film"}}, "end_over_the_start_eV": {"r²SCAN": -0.03, "HSE06": 0.0, "DD-PBE0": 0.05, "HISS": 0.28, "HSE06, relaxed": -0.05}, "barrier_eV": {"r²SCAN": 1.43, "HSE06": 1.51, "DD-PBE0": 1.57, "HISS": 1.81, "HSE06, relaxed": 1.51}, "barrier's_range_across_methods": {"eV": 0.38, "percent_of_their_mean": 25}, "zero-point_change_eV": -0.11, "rates": {"100 °C": {"prefactor_THz": 1500.0, "log10_of_the_rate_per_second": {"r²SCAN": -4.1, "HSE06": -5.2, "DD-PBE0": -6.0, "HISS": -9.3, "HSE06, relaxed": -5.2}, "range_in_decades": 5.2, "H's_rate_over_D's": 5.4}, "250 °C": {"prefactor_THz": 300.0, "log10_of_the_rate_per_second": {"r²SCAN": 0.7, "HSE06": -0.1, "DD-PBE0": -0.6, "HISS": -3.0, "HSE06, relaxed": -0.1}, "range_in_decades": 3.7, "H's_rate_over_D's": 2.5}, "400 °C": {"prefactor_THz": 170.0, "log10_of_the_rate_per_second": {"r²SCAN": 3.5, "HSE06": 2.9, "DD-PBE0": 2.5, "HISS": 0.7, "HSE06, relaxed": 2.9}, "range_in_decades": 2.9, "H's_rate_over_D's": 2.0}}}, {"hop": "from H on metal to a hydroxyl", "saddles_on_the_way": 1, "H_moves_Å": [2.58], "film's_change": {"furthest_move": "Ga by 0.46 Å"}, "saddle": {"its_unstable_mode_moves_most": "H", "hydrogen": [{"nearest_O_Å": 1.432, "next_O_Å": 2.31, "between_those_O_Å": 2.83, "nearest_O's_metals": "Ga at 2.00 Å (6 O), Sn at 2.11 Å (6 O), Sn at 2.32 Å (6 O)", "its_metals": "Ga at 1.70 Å (3 O)", "Bader_charge_e": 0.12}], "atoms_within_3.5_Å_of_the_moving_H_xyz": "H 0.00 0.00 0.00; O -1.35 -0.01 -0.49; Ga 0.73 0.56 1.42; O 0.87 -1.24 -1.75; Ga -0.56 0.01 -2.33; O -0.62 1.93 1.39; O -0.03 -0.98 2.32; O 0.64 1.48 -2.11; Ga 2.32 -1.36 -0.47; Sn -2.22 1.82 0.10; Sn -2.39 -2.07 -0.64; O 2.95 0.20 -1.43; O -0.99 -3.18 0.21; O 1.65 -2.91 0.39; O -1.50 -1.71 -2.53; Ga 2.77 1.95 -0.81", "imaginary_wavenumber_cm⁻¹": 1250}, "end": {"hydrogen_is": "a hydroxyl", "hydrogen": [{"nearest_O_Å": 0.984, "next_O_Å": 1.93, "between_those_O_Å": 2.9, "nearest_O's_metals": "Ga at 2.07 Å (6 O), Sn at 2.14 Å (6 O), Sn at 2.51 Å (6 O)", "Bader_charge_e": 0.61}], "trapped_electrons": {"of_the_highest_filled_level": "Ga with 3 O has 30% (and gains 0.94 e), Ga with 4 O has 10% (and gains 0.26 e)", "closest_of_those_metals": "Ga–Ga at 2.66 Å, against 3.25 in the perfect film"}}, "end_over_the_start_eV": {"r²SCAN": 0.32, "HSE06": 0.31, "DD-PBE0": 0.35, "HISS": 0.54, "HSE06, relaxed": 0.31}, "barrier_eV": {"r²SCAN": 1.56, "HSE06": 1.63, "DD-PBE0": 1.68, "HISS": 1.87, "HSE06, relaxed": 1.63}, "barrier's_range_across_methods": {"eV": 0.31, "percent_of_their_mean": 18}, "zero-point_change_eV": -0.06, "rates": {"100 °C": {"prefactor_THz": 190.0, "log10_of_the_rate_per_second": {"r²SCAN": -6.8, "HSE06": -7.7, "DD-PBE0": -8.4, "HISS": -11.0, "HSE06, relaxed": -7.7}, "range_in_decades": 4.2, "H's_rate_over_D's": 3.8}, "250 °C": {"prefactor_THz": 67.0, "log10_of_the_rate_per_second": {"r²SCAN": -1.2, "HSE06": -1.9, "DD-PBE0": -2.3, "HISS": -4.2, "HSE06, relaxed": -1.9}, "range_in_decades": 3.0, "H's_rate_over_D's": 2.2}, "400 °C": {"prefactor_THz": 44.0, "log10_of_the_rate_per_second": {"r²SCAN": 1.9, "HSE06": 1.4, "DD-PBE0": 1.1, "HISS": -0.4, "HSE06, relaxed": 1.5}, "range_in_decades": 2.3, "H's_rate_over_D's": 1.9}}}]}], "note_on_the_runs": "A run of rough relaxations has up to four, with the time of all and the steps of the longest.", "run_times": ["rough r²SCAN relaxations of a search, in our DFT code, 9 runs (154 atoms): 295 to 637 s each on 4 vCPUs (AMD EPYC, Intel Xeon).", "rough r²SCAN bands, with their saddles and descents, in our DFT code, 19 runs (154 atoms): 481 to 5,581 s each on 4 vCPUs (AMD EPYC, Intel Xeon).", "r²SCAN saddle search and single point, in our DFT code, 3 runs (154 atoms): 230 to 292 s each on 8 vCPUs (AMD EPYC, Intel Xeon).", "single points in HSE06, DD-PBE0, HISS, with the search for lower states, in our DFT code, 6 runs (154 atoms): 513 to 1,402 s each on 16 vCPUs (AMD EPYC, Intel Xeon).", "HSE06 saddle search and single point, in our DFT code, 3 runs (154 atoms): 580 to 970 s each on 16 vCPUs (AMD EPYC, Intel Xeon).", "r²SCAN relaxation and single point, in our DFT code, 3 runs (154 atoms): 195 to 1,046 s each on 8 vCPUs (AMD EPYC, Intel Xeon).", "HSE06 relaxation and single point, in our DFT code, 3 runs (154 atoms): 316 to 452 s each on 16 vCPUs (AMD EPYC).", "the whole cell's rough r²SCAN force constants, by finite differences, in our DFT code, 4 runs (154 atoms): 143 to 194 s each on one H100.", "single point with r²SCAN, then the RPA, in our DFT code, 2 runs (154 atoms): 67 to 78 s each on one H100."]}